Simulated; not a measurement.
{"formula": "Ta2CrRu5B2", "space_group": "P4/mbm", "property": "magnetocrystalline anisotropy and orbital moments", "method": {"name": "r²SCAN with spin–orbit coupling, in the projected form, by second variation, summed by tetrahedra, without the spins' canting", "program": "dft", "known_error": "On 20 ferromagnetic metals in our tests, given their measured structures and orders, it had the measured easy direction for 16 and the anisotropy constant within a factor of two for 10, but another order can reverse its sign. r²SCAN has no unique form for spins that can tilt. On 60 random magnets with small cells, in the DFT code but with smearing, older PAW data and coarser k-meshes, the spin–orbit part in its multicollinear form, which we trust less, differed from the projected form's by a median of 21%, and had the other sign for 6."}, "notes": ["The anisotropy is for 0 K, and includes the dipolar energy. We haven't tested the orbital moments against measurements.", "An element's sites are numbered as they come in the structure.", "The remaining notes are on the crystal's structure and ground state.", "r²SCAN can give a metal moments that are too large, or that the real one lacks, and can choose the wrong order."], "caution": "Some of these results are doubtful; see the notes after them.", "values": {"anisotropy_constant_MJ_per_m3": -0.0063, "anisotropy_energy_meV_per_magnetic_atom": -0.005, "easy_plane_at_right_angles_to": "c", "direction_is_clear_of_the_k_point_error": false, "spin_magnetisation_T": 0.16, "orbital_moments_μB": {"spins along c": {"Ta": 0.0, "Cr": -0.016, "Ru1": 0.003, "Ru2": 0.008}, "spins along a": {"Ta": -0.005, "Cr": -0.004, "Ru1": 0.003, "Ru2": 0.006}}}, "structure": {"cell": {"a": 9.248, "c": 2.968}, "sites": [["Ta", "4g", 0.1773, 0.6773, 0], ["Cr", "2a", 0, 0, 0], ["Ru", "2c", 0, 0.5, 0.5], ["Ru", "8j", 0.0709, 0.2149, 0.5], ["B", "4g", 0.3762, 0.8762, 0]], "relaxed_in": "r²SCAN", "starting_structure": "a guess, made by putting other elements into another crystal's structure, and relaxing or resizing it with learned potentials"}, "ground_state": {"method": "r²SCAN", "program": "dft", "energy_above_hull_meV_per_atom": 0, "magnetic_order": "ferromagnetic"}, "notes_on_the_results": {"notes": ["Spin–orbit coupling is added to the collinear state by second variation. In r²SCAN the spin moments within atomic spheres are Cr 2.12, Ru1 −0.04, Ru2 −0.06 μB.", "The spins come out lying in the plane at right angles to c. Along c they cost 0.0050 meV per magnetic atom more, so K = −0.0063 MJ/m³, to within about 0.0102 from the k-points and how they are summed. K is too near its error, so which direction is easier isn't settled.", "In meV per magnetic atom, the energy along a less that along c is made of −0.0392 from spin–orbit coupling in second variation with smearing, +0.0064 from removing the smearing and +0.0278 from the dipolar fields between the atoms (without a sample's shape). Half the change in each element's spin–orbit energy is Ta −0.0370, Cr +0.1339, Ru −0.1359, B −0.0001. That splits what two elements cause together equally between them, and would add up to the first part if second order were exact.", "Orbital moments are means over a site's atoms, projected on orthogonalised (Löwdin) atomic orbitals, in second variation, and positive where parallel to the atom's spin.", "The anisotropy field 2|K|/M would be 0.100 T, but no field, magnetic hardness or energy product is given as a value, since K's sign isn't settled.", "The elements' parts nearly cancel, so second variation may be far off a self-consistent result.", "The dipolar part is summed over the spin density of the run without spin–orbit coupling. It leaves out each atom's field on itself, taking an atom to be all the points that lie nearest to it. With touching spheres as the atoms, it would be +0.0267 meV per magnetic atom, in place of +0.0278.", "In its projected form, r²SCAN sees the spin density only along the direction that is being tested, so a tilt of the spins away from that direction has no exchange field. Symmetry lets the spins cant when they lie along some of these directions. The projected form leaves out the energy of that canting, which can exceed the whole anisotropy, and reverse its sign.", "The finest k-mesh has 1,296 points. The directions' energies are summed on it by tetrahedra, which have no smearing but converge more slowly with the k-mesh. The density, the spin and orbital moments and the elements' shares have a Gaussian smearing of 0.1 eV. The PAW data and the cutoff, of 528 eV, are the defaults of the DFT code."]}, "run_times": {"this_property": ["r²SCAN single point (20 atoms, 162 k-points, spin-polarised): 37 s on 8 vCPUs (Intel Xeon).", "NumPy and SciPy, dipolar sum over the spin density: 11 s on 8 vCPUs (Intel Xeon).", "r²SCAN single point with force-theorem magnetic anisotropy, continued from the converged state (20 atoms, 162 k-points, 1,296-point k-mesh for the non-self-consistent bands, spin-polarised): 7.0 min on 8 vCPUs (Intel Xeon).", "Together these used 63 vCPU-minutes."]}}